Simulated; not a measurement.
{"material": "amorphous Si₅₇Mg₄₃ oxynitride with 33% N", "family": "silicate, aluminate and oxynitride glasses", "design": {"Al": 0, "Mg": 43, "Sr": 0, "La": 0, "Y": 0, "Sc": 0, "Ta": 0, "Ti": 0, "nitrogen": 33}, "nominal_atomic_percent": {"Si": 24.28, "Mg": 18.32, "O": 38.46, "N": 18.94}, "method": "One small cell of this glass, which a learned potential quenched from the melt. r²SCAN in the DFT code relaxed the atoms without spin, in a cell whose volume the potential had set, and HSE06 was run on the result. A gap lies between a cell's highest filled and lowest empty levels at Γ, so tail and defect states count. The formation energy is from the elements' crystals and O₂ and N₂ molecules, with no correction. The quench is many orders of magnitude faster than any real melt's, and the glass has no hydrogen or pores, so a deposited film may be denser or lighter. This composition may crystallise, unmix or lose nitrogen when it is really melted.", "check_against_measurements": "None of these values has been checked against measurements.", "atoms_in_the_cell": {"Mg": 14, "N": 14, "O": 31, "Si": 19}, "shows_crystalline_order": false, "formation_energy_ev_per_atom": -2.296, "r2scan_gap_ev": 3.023, "hse06_gap_ev": 3.867, "relaxation": {"converged": true, "steps": 6, "energy_change_ev": -0.114, "largest_force_left_ev_per_angstrom": 0.047}, "structure_from_the_learned_potential": {"cubic_cell_side_angstrom": 9.808, "positions_angstrom": {"Mg": [[5.562, 1.734, 5.576], [7.786, 3.761, 3.405], [7.008, 3.716, 0.437], [8.544, 0.857, 5.465], [4.12, 6.725, 8.305], [2.884, 3.826, 0.733], [9.735, 7.571, 6.566], [0.315, 6.168, 0.574], [1.639, 0.634, 1.092], [3.074, 2.585, 7.604], [7.258, 5.26, 6.975], [2.15, 3.013, 3.534], [8.996, 8.997, 0.404], [6.335, 8.781, 6.68]], "N": [[3.639, 1.598, 3.504], [7.21, 7.358, 3.373], [8.495, 2.625, 1.377], [9.775, 4.753, 2.468], [0.985, 9.378, 9.185], [3.785, 4.112, 2.668], [2.936, 4.826, 7.704], [0.686, 6.678, 8.269], [9.274, 1.803, 8.285], [2.827, 8.104, 7.351], [2.752, 7.148, 0.189], [2.071, 1.026, 6.998], [7.469, 9.581, 9.008], [0.715, 4.166, 9.562]], "O": [[3.71, 6.797, 2.859], [7.068, 9.498, 4.947], [1.506, 2.595, 1.693], [2.78, 9.167, 2.187], [8.557, 7.169, 0.936], [6.349, 2.194, 9.031], [9.583, 9.49, 6.643], [4.922, 0.091, 0.191], [8.89, 1.911, 3.887], [4.282, 5.478, 5.134], [7.279, 0.242, 2.399], [6.1, 7.761, 1.025], [6.073, 2.808, 3.936], [1.958, 5.196, 4.187], [5.05, 9.069, 3.379], [9.622, 6.679, 4.575], [4.436, 3.12, 6.342], [7.616, 4.998, 4.942], [4.678, 0.164, 6.421], [5.609, 7.918, 8.279], [3.646, 2.364, 9.471], [7.739, 7.168, 6.231], [2.774, 9.173, 4.837], [1.224, 7.047, 2.356], [9.747, 0.229, 1.905], [7.17, 1.471, 6.732], [5.453, 2.451, 1.467], [6.895, 5.175, 1.717], [5.43, 5.392, 7.449], [7.959, 4.224, 8.515], [0.339, 4.206, 7.056]], "Si": [[2.725, 7.548, 1.805], [1.851, 7.94, 8.709], [9.386, 3.491, 8.34], [0.653, 0.537, 7.762], [0.69, 5.897, 3.412], [8.603, 1.251, 2.406], [1.334, 5.142, 8.013], [6.069, 8.776, 9.545], [4.262, 4.7, 6.592], [3.091, 9.525, 6.458], [7.928, 6.557, 4.702], [6.64, 8.999, 3.491], [5.045, 1.68, 0.095], [3.597, 9.74, 3.564], [7.194, 6.754, 1.729], [7.577, 1.283, 8.282], [4.784, 2.741, 2.972], [3.564, 5.417, 3.693], [0.142, 3.492, 1.355]]}}, "structure_relaxed_by_dft": {"cubic_cell_side_angstrom": 9.808, "positions_angstrom": {"Mg": [[5.583, 1.739, 5.597], [7.764, 3.779, 3.364], [7.01, 3.722, 0.442], [8.563, 0.856, 5.477], [4.122, 6.739, 8.281], [2.847, 3.774, 0.772], [9.726, 7.589, 6.546], [0.329, 6.174, 0.559], [1.635, 0.612, 1.101], [3.083, 2.575, 7.598], [7.281, 5.268, 6.97], [2.133, 2.926, 3.579], [9.001, 8.996, 0.382], [6.32, 8.795, 6.661]], "N": [[3.645, 1.566, 3.481], [7.235, 7.376, 3.355], [8.472, 2.656, 1.423], [9.74, 4.781, 2.496], [0.994, 9.37, 9.186], [3.774, 4.076, 2.688], [2.943, 4.825, 7.672], [0.667, 6.681, 8.253], [9.277, 1.803, 8.308], [2.818, 8.121, 7.345], [2.709, 7.118, 0.179], [2.049, 1.041, 6.978], [7.466, 9.585, 9.014], [0.726, 4.161, 9.607]], "O": [[3.723, 6.763, 2.825], [7.075, 9.515, 4.961], [1.464, 2.581, 1.741], [2.802, 9.139, 2.17], [8.559, 7.161, 0.92], [6.341, 2.205, 9.014], [9.567, 9.495, 6.674], [4.927, 0.107, 0.159], [8.929, 1.896, 3.895], [4.313, 5.481, 5.119], [7.27, 0.272, 2.42], [6.101, 7.76, 0.992], [6.071, 2.794, 3.935], [1.97, 5.213, 4.184], [5.057, 9.046, 3.428], [9.624, 6.682, 4.593], [4.424, 3.12, 6.321], [7.614, 5.002, 4.918], [4.663, 0.182, 6.409], [5.597, 7.937, 8.259], [3.643, 2.364, 9.479], [7.725, 7.168, 6.211], [2.75, 9.177, 4.834], [1.223, 7.053, 2.361], [9.732, 0.228, 1.891], [7.194, 1.501, 6.735], [5.472, 2.469, 1.464], [6.868, 5.189, 1.708], [5.442, 5.385, 7.44], [7.987, 4.245, 8.535], [0.358, 4.176, 7.09]], "Si": [[2.723, 7.522, 1.794], [1.842, 7.943, 8.694], [9.408, 3.486, 8.39], [0.65, 0.537, 7.778], [0.697, 5.915, 3.424], [8.611, 1.255, 2.419], [1.354, 5.165, 7.977], [6.064, 8.785, 9.523], [4.279, 4.697, 6.574], [3.082, 9.533, 6.458], [7.922, 6.563, 4.69], [6.659, 9.011, 3.501], [5.054, 1.696, 0.098], [3.597, 9.713, 3.564], [7.194, 6.764, 1.71], [7.579, 1.28, 8.288], [4.789, 2.713, 2.97], [3.576, 5.403, 3.689], [0.125, 3.514, 1.406]]}}, "run_times": ["a learned potential's quench at 7 K/ps in LAMMPS, 4 melts to a run, 4 runs (399 to 402 atoms): 4,493 to 4,900 s each on 4 vCPUs (AMD EPYC).", "a learned potential's quench of 6 small cells in LAMMPS (82 atoms): 234 s on 4 vCPUs (AMD EPYC).", "r²SCAN relaxation, 6 runs (78 to 82 atoms): 14 to 58 s each on 16 vCPUs (AMD EPYC).", "r²SCAN single point, 6 runs (78 to 82 atoms): 9 to 12 s each on 16 vCPUs (AMD EPYC).", "HSE06 single point, 6 runs (78 to 82 atoms): 18 to 26 s each on 16 vCPUs (AMD EPYC)."]}